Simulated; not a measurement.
{"formula": "LuRuH4", "space_group": "Ama2", "property": "Bader charges", "method": {"name": "r²SCAN, with Bader's analysis of the density", "program": "our DFT code", "known_error": "In our tests on over 100 crystals, our DFT code's and VASP's mean charges of an element differed by 0.01 e in the median, and by about 0.3 e at most, in perchlorates, where our DFT code's match a calculation with all the electrons."}, "notes": ["Sites are numbered by element in the order of the structure's list, and are given only where an element's atoms differ by 0.05 e or more.", "A Bader charge is not an oxidation state: in a salt it's usually smaller, and in an alloy it also counts how the atoms share the space.", "Our own script averages the atoms' charges, and gives any maximum of the density on a bond between two like atoms of a non-metal or metalloid to those atoms.", "Electrons between the atoms, as in an electride, count as an atom's unless the density has a maximum there."], "structure": {"cell": {"a": 4.603, "b": 11.391, "c": 3.883}, "sites": [["Lu", "4b", 0.25, 0.1334, 0], ["Ru", "4b", 0.25, 0.4068, -0.007], ["H", "4a", 0, 0, 0.6819], ["H", "4b", 0.25, 0.4027, 0.5392], ["H", "8c", 0.01, 0.1946, 0.4807]], "relaxed_in": "r²SCAN", "starting_structure": "a guess, made by putting other elements into another crystal's structure, and relaxing or resizing it with learned potentials"}, "values": {"mean_charges_e": {"Lu": 1.92, "Ru": -0.18, "H": -0.43}, "charges_of_unlike_sites_e": {"H1": -0.42, "H2": -0.36, "H3": -0.48}, "mean_basin_volumes_Å3": {"Lu": 13.1, "Ru": 17.2, "H": 5.2}}, "ground_state": {"method": "r²SCAN", "program": "our DFT code", "energy_above_hull_meV_per_atom": 0, "magnetic_order": "none"}, "run_times": {"this_property": ["Our DFT code, r²SCAN single point with Bader charges (12 atoms, 864 k-points): 60 s on 4 vCPUs (Intel Xeon)."]}}